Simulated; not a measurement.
{"formula": "Nb2NiSe5", "space_group": "Cmcm", "property": "plasma frequency and Fermi velocity", "method": {"name": "r²SCAN+rVV10", "program": "The DFT code and BoltzTraP2 26.3.1", "known_error": "In our tests on 28 metals, its plasma frequencies missed the measured ones by 13% in the median and were mostly too high, most of all in the magnets Fe and FeSn, at 1.7 and 2.6 times the measured."}, "notes": ["BoltzTraP2 interpolated the bands from 14235 irreducible k-points. The sums over the Fermi surface are at 300 K, without spin–orbit coupling. The plasma frequency is Drude's, unscreened. All electrons are taken to have one mean free path λ, which isn't calculated. Correlations that make electrons heavier are left out."], "caution": "Some of these results are doubtful; see the notes after them.", "structure": {"cell": {"a": 3.479, "b": 12.899, "c": 15.728}, "sites": [["Ni", "4c", 0, 0.2057, 0.25], ["Nb", "8f", 0, 0.2746, 0.6101], ["Se", "4c", 0, 0.8286, 0.25], ["Se", "8f", 0, 0.0849, 0.1413], ["Se", "8f", 0, 0.3572, 0.047]], "relaxed_in": "r²SCAN+rVV10", "starting_structure": "a guess, made by putting other elements into another crystal's structure, and relaxing or resizing it with learned potentials"}, "values": {"plasma_frequency_eV": 1.17, "rms_fermi_velocity_1e5_m_per_s": 2.44, "resistivity_times_mean_free_path_1e-16_ohm_m2": 101, "lowest_plasma_frequency_eV": 0.27, "highest_plasma_frequency_eV": 1.88, "resistivity_times_mean_free_path_along_best_axis_1e-16_ohm_m2": 41.4, "resistivity_times_mean_free_path_along_worst_axis_1e-16_ohm_m2": 934}, "ground_state": {"method": "r²SCAN+rVV10", "program": "dft", "energy_above_hull_meV_per_atom": 20, "magnetic_order": "none"}, "notes_on_the_results": {"notes": ["The plasma frequency is 1.88 eV along a, 0.67 along c and 0.27 along b, with a root mean square of 1.17. On their own k-mesh, these sums have 0.19 states per eV and atom at the Fermi level.", "The resistivity times λ is 41.4 × 10⁻¹⁶ Ω m² along a, 223 along c and 934 along b, with a harmonic mean of 101.", "In this method it has few carriers, whose number rests on a slight overlap of the bands, so these figures are only rough."]}, "run_times": {"this_property": ["r²SCAN+rVV10 single point with band energies, 33 runs (16 atoms, 160 k-points): from 15 s (bands at 68 k-points) to 1.9 min (bands at 889 k-points) on 16 vCPUs, summing to 38 min.", "BoltzTraP2, band interpolation and Boltzmann transport, 5 runs (16 atoms, 9 bands): from 3 s (303 irreducible k-points) to 31 s (1,930 irreducible k-points) on 4 vCPUs (AMD EPYC), summing to 49 s.", "BoltzTraP2, band interpolation and Boltzmann transport, 2 runs (16 atoms, 9 bands): 83 s (5,335 irreducible k-points) and 14 min (14,235 irreducible k-points) on 32 vCPUs (AMD EPYC).", "Together these used 18 vCPU-hours."]}}